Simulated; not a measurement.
{"property": "local vibrational modes of a defect", "host": "cubic BN", "formula": "BN", "defect": "an interstitial H", "symbol": "H_i", "charge": "0", "space_group_of_the_host": "F-43m", "series": ["Local modes of an interstitial atom in cubic BN", "Local modes of H_i in cubic BN, by charge", "Local modes of H_i(0) across hosts"], "method": "Every value is calculated by DFT, and not measured, in the plane-wave PAW program VASP 6.6.1, and is in the meta-GGA r²SCAN unless it's under another method's name. The cell has 216 sites, on the lattice of r²SCAN in our DFT code, with one mean-value k-point, a cutoff of 500 eV and the PAW files B_GW, H_GW and N_GW_new. Each run began with a rough one in PBEsol. The form and spin that it starts from were the lowest at this charge in HSE06, in a search of many sites, shapes and spins in our DFT code, on an earlier build, in which this charge is stable for some Fermi levels. That leaves out states whose carrier spreads into the host's bands. Such a search misses a lower form in about 4% of cases. r²SCAN relaxed that start, and moved the light atom (H#1) by ±0.02 Å along three axes. The other force constants began as the perfect supercell's in r²SCAN, with guessed springs for new bonds. Those that a local mode needs were then calculated, by further moves along it, until at least 95% of it lay along calculated moves. That analysis is by our own code. To compare methods, r²SCAN, the screened hybrid HSE06 and the GGAs PBEsol and RPBE were each set to relax the defect in a cell of 96 sites with one k-point, and to move it there along the highest of those modes, up to three (only the highest of a degenerate set), allowing for a small change in their shape. All keep that one lattice. Each method's own would change its values. A stretch's anharmonic levels solve Schrödinger's equation on r²SCAN's curve along that mode alone. That leaves out its coupling to bends, rotation and the neighbours' own motion, which matters most for H between two atoms or in a strong hydrogen bond. There is no dispersion term, spin–orbit coupling, temperature or zero-point expansion of the lattice.", "lab_check": "For modes of H, r²SCAN passed a check against 43 measured lines, mostly stretches, in Si, Ge, III–V and II–VI compounds and oxides. Taking the anharmonic fundamental where one is given, it was 3.3% off on average and 12% at worst, and its changes between defects in one host were 15% off, with the right sign in all 61 that were over 3%. Ten of those stretches have only a harmonic value, which was 5% too high on average. With the same anharmonic shifts, HSE06 was about 4% off (mostly too high), PBEsol 6% (mostly too low) and RPBE 3%. Over both H and heavier atoms, 45 isotope shifts were 4.6% off. Most of the measured lines were read in abstracts, reviews and tables, and no mode in a gap of the host's bands was among them.", "known_error": "Most defects' modes in such crystals differ by under 3% between this cell and a smaller one. But among those for which the smaller was given up, as here, they differed by up to 15%, and no cell larger than this one was tried. Harder PAW files at 950 eV changed 115 defects' modes by 0.5% on average and 7% at most. Moving every atom changed three defects' by at most 0.2%. A mode near a band's edge can count as local in one cell and not in another, and one can be missed if it's weakly localised, above all in a gap, or if it lies mostly on a displaced neighbour. Under 1,000 cm⁻¹ HSE06's values, which come from its forces, are now and then rough. ", "definitions": "A local mode here lies outside the perfect crystal's phonon bands (over 1% above their top, or in a gap and 2.5% clear of them), and has at least 30% of its kinetic energy on the light atoms and their neighbours. The defect's other atoms may have modes of their own, which are given apart, and only where they were calculated and lie over 2% above the bands. The point group is that of the atoms within about 3 Å of the defect, to 0.05 Å. Modes that it makes degenerate are given as one, at their mean, since the cell's shape and its k-points can split them, and can lower the point group too. Wavenumbers are harmonic unless they're called anharmonic, and are for each element's commonest isotope. Whether a mode shows in infrared absorption or Raman scattering isn't calculated. A light atom's force constants and own wavenumbers are with every other atom held, along its three principal axes, and aren't lines of a spectrum. Its quartiles are those of the wavenumbers among which its kinetic energy along that axis is shared once all atoms move. Inside the host's bands these are rough, since they rest mostly on the perfect crystal's force constants, and are no sharp lines. A small v is a vacancy.", "notes": ["In the search this charge was stable over less than 0.15 eV of Fermi levels in HSE06, so it may not occur in equilibrium.", "A smaller cell, of 96 sites, was tried first and given up. A light atom's bond came out 0.6% off the search's."], "structure_in_r²SCAN": {"shape": "One H lies between the sites, with 1 N at 1.06 Å and 1 B at 1.29 Å. Of the host's other atoms, these have drawn apart: B–N from 1.56 to 2.35 Å.", "point_group": "C3v", "atoms_Å": {"H#1": "0.000 0.000 0.000", "N#2": "0.611 0.611 0.613", "B#3": "-0.745 -0.745 -0.746", "N#4": "-1.433 0.410 -1.433"}, "largest_force_left_eV/Å": 0.009}, "electrons_in_r²SCAN": {"net_spin_μB": 1, "moments_in_the_atoms'_spheres_μB": {"H#1": 0.06, "N#2": 0.18, "B#3": 0.4}, "least_gap_within_one_spin_at_the_k_point_eV": 2.24, "energies_of_other_net_spins_above_it_unrelaxed_with_96_sites_and_one_k_point_eV": {"3 μB": 5.78}}, "top_of_the_host's_phonon_bands_in_r²SCAN": "1312 cm⁻¹, from the force constants of a perfect cell of 216 sites. Those lack the long-range field of the longest longitudinal optical waves, which may lie higher, or in a gap. Without that field a gap among the optical bands can also close, and a mode in it then isn't listed.", "local_modes": [{"r²SCAN_wavenumber_cm⁻¹": 2741, "degeneracy": 1, "lies": "109% above the host's phonon bands", "motion": "It mainly stretches N#2–H#1.", "shares_of_its_kinetic_energy": {"H#1": 0.96, "N#2": 0.03}, "moves_for_a_longest_of_1": {"H#1": "-0.58 -0.58 -0.58"}, "changes_of_bonds_with_those_moves": {"H#1–N#2": 1.05, "H#1–B#3": -0.99}, "direction_of_H#1's_move": "0° from a ⟨111⟩ direction", "isotopes_in_r²SCAN": [{"change": "D in place of H at H#1", "wavenumber_cm⁻¹": 1981, "shift_cm⁻¹": -759.2, "ratio_of_H's_to_D's": 1.383}, {"change": "¹⁵N in place of ¹⁴N at N#2", "wavenumber_cm⁻¹": 2738, "shift_cm⁻¹": -2.4}], "anharmonic_in_r²SCAN": {"fundamental_cm⁻¹": "not given, as the stretch pulls on the neighbours too hard for one coordinate to describe it, which makes its harmonic value rough too", "change_in_N#2–H#1_in_Å_and_energy_in_eV": ["-0.288 2.354", "-0.144 0.384", "0.000 0.000", "0.144 0.232", "0.288 0.964", "0.432 2.648"]}, "by_method_with_96_sites_and_one_k_point_cm⁻¹": {"r²SCAN": 2800, "HSE06": 2783, "PBEsol": 2952, "RPBE": 2928}, "methods'_range_as_%_of_their_mean": 5.9}], "light_atoms_in_r²SCAN": [{"atom": "H#1", "neighbours_Å": {"N#2": 1.06, "B#3": 1.291}, "angle_between_them_°": 180, "nearest_N_O_or_F_that_it_faces": "N#4, at 2.07 Å from it and 2.90 Å from N#2, with an angle of 133° at the H", "principal_axes": [{"axis": "-0.58 -0.58 -0.58", "force_constant_eV/Å²": 26.9, "own_wavenumber_cm⁻¹": 2692, "quartiles_cm⁻¹": [2740, 2740, 2740]}, {"axis": "-0.75 0.66 0.09", "force_constant_eV/Å²": 3.92, "own_wavenumber_cm⁻¹": 1028, "quartiles_cm⁻¹": [910, 1100, 1140]}, {"axis": "-0.33 -0.48 0.81", "force_constant_eV/Å²": 3.91, "own_wavenumber_cm⁻¹": 1027, "quartiles_cm⁻¹": [910, 1100, 1140]}], "harmonic_zero_point_energy_saved_by_D_meV": 85}], "bonds_by_method_with_96_sites_and_one_k_point_Å": {"H#1–N#2": {"r²SCAN": 1.053, "HSE06": 1.051, "PBEsol": 1.048, "RPBE": 1.043}, "H#1···N#4": {"r²SCAN": 2.062, "HSE06": 2.066, "PBEsol": 2.051, "RPBE": 2.051}}, "host_crystal": {"primitive_cell_Å": ["1.8049 -1.8049 0.0000", "-1.8049 0.0000 -1.8049", "1.8049 1.8049 0.0000"], "supercell_matrices": {"216 sites": [[-3, 0, 3], [-3, 0, -3], [-3, -6, -3]], "96 sites": [[2, -2, 0], [4, 3, 3], [-2, 1, 3]]}}, "run_times": ["r²SCAN relaxation, force constants and local modes, in VASP, in the small cell (97 atoms): 1,830 s on 16 vCPUs (AMD EPYC).", "r²SCAN relaxation, force constants and local modes, in VASP, in the main cell (217 atoms): 6,156 s on 16 vCPUs (AMD EPYC).", "r²SCAN relaxation and displacements, in VASP, in the small cell (97 atoms): 749 s on 16 vCPUs (AMD EPYC).", "HSE06 relaxation and displacements, in VASP, in the small cell (97 atoms): 816 s on 32 vCPUs (AMD EPYC).", "PBEsol relaxation and displacements, in VASP, in the small cell (97 atoms): 214 s on 16 vCPUs (AMD EPYC).", "RPBE relaxation and displacements, in VASP, in the small cell (97 atoms): 411 s on 16 vCPUs (AMD EPYC).", "r²SCAN single point at another spin, in VASP, in the small cell (97 atoms): 105 s on 16 vCPUs (AMD EPYC)."]}